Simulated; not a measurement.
{"property": "binding of a point defect to a dislocation", "host": "Ta", "host_structure": "bcc", "dislocation": "1/2⟨111⟩ 71° mixed dislocation", "burgers_vector": "1/2⟨111⟩, 2.84 Å long", "line": "⟨111⟩", "glide_plane": "{110}", "defect": "interstitial He", "series": ["Interstitials at the 1/2⟨111⟩ 71° mixed dislocation in Ta, by defect", "Interstitial He at the dislocations of Ta, by dislocation", "Interstitial He at the 1/2⟨111⟩ 71° mixed dislocation in bcc elements, by host"], "definition": "The defect's energy in the perfect crystal less that at its best place found at the core, each over the same cell without it, so that a positive value means attraction. The defect is defined by the atoms added and removed, and may take any shape.", "cell": "A periodic cell of 414 atoms, 8.5 Å long along the line, has two straight dislocations of opposite sign. Each lies 19 Å from the nearest other, and the cell was strained to cancel its mean normal stresses across the line, which leaves shear stresses of up to 0.2 GPa. One dislocation takes the defect.", "method": "Plane-wave PAW DFT in our DFT code, at 0 K, with no vibrations or spin–orbit coupling. Every run has a cutoff of 330 eV (the middle of its fade, and below the program's default for many elements), with our DFT code's larger frozen core for Ta, and Gaussian smearing of 0.25 eV. PBEsol relaxed the structures, at its own lattice. The values in r²SCAN and RPBE are single points on those, scaled to each one's own volume. Each supercell's energy follows our DFT code's search for lower electronic states, magnetic ones included. The reference is a perfect supercell of 216 atoms with the same length along the line. Forces are under 0.02 eV/Å, with the atoms over 11 Å across the line from the defect held, on a 1×1×2 k-mesh that is shifted by a quarter step. Half-shifted meshes of 2×2×7 and 3×3×7 in the two cells, run from the same moments with no new search, change PBEsol's binding by -0.01 eV, which is added to each method's value. They also decide between places within 0.08 eV.", "search": "At the core the learned potential PET-MAD made 88 relaxations, from unlike hollows and other places and from random leaps. DFT relaxed 4 structures: the lowest of those. The perfect crystal was searched likewise, with 2 in DFT.", "known_errors": "This kind of calculation narrowly missed its check against measurements. r²SCAN gave 9 of 13 bindings within a factor of 1.5 (median error 18%), while H in Al, N in Fe, O in Ta and Ag in Al were 36 to 70% too weak. Differences between like cases had 13 of 16 signs right, but a median error of 53%, where 50% was allowed. That covers only the hosts Al, Fe, Ni, Cu, Ag, Ta and W. In a test with embedded-atom potentials, this cell bound a vacancy 14% more strongly in W and 15% more strongly in Fe than a cell over twice as wide. In 5 DFT repeats, a line at least half as long again changed the binding by 0.015 eV (3%) on average. In 11 random cases, a search twice as wide and from another seed changed none by over 0.03 eV (3%). On nine bindings in Al, Cu, Mo and W, eight of them in smaller cells, r²SCAN in VASP differed by 0.012 eV (2%) on average, and by at most 0.035 eV (9%). On 27 in Al, Nb and Ta it differed by 0.029 eV (4%) on average, and most for Fe, whose moments differed too: by 0.12 eV (14%) in Ta, and by 0.23 eV in Nb, where our DFT code found no binding. In 58 tests of r²SCAN, PBEsol and RPBE on small cells, these settings gave forces within 0.5% of those at 600 eV with the default cores.", "binding_energy_eV": {"PBEsol": 0.63, "r²SCAN": 0.62, "RPBE": 0.72}, "agreement": "All find attraction. They span 0.10 eV, or 15% of their mean size.", "second_code": {"about": "r²SCAN single points on the same structures and k-points, in VASP at 520 eV with its own PAW files and from the same starting moments, without the finer meshes' correction.", "binding_eV": {"VASP": 0.63, "our DFT code": 0.63}}, "by_place": {"about": "PBEsol's binding at each unlike place that it relaxed, on the relaxations' mesh, plus the finer meshes' change of the best place's binding. So the other rows can be 0.1 eV off.", "columns": ["x from the core's middle (Å)", "y", "the clean site's volume (% over the crystal's)", "nearest atoms", "binding (eV)"], "rows": [[0.4, 1.6, 4.1, "4 Ta at 2.03–2.51 Å", 0.63], [0.1, 2.2, 6.5, "4 Ta at 2.07–2.49 Å", 0.61]]}, "structures_in_PBEsol": {"about": "Of the main states. Atoms are given in Å from the guest, with z along the line, and at the core y normal to {110}. The crystal's nearest neighbours are 2.84 Å apart. An interstitial's clean site is the six nearest atoms of the clean cell. A Löwdin charge depends on its basis, and suits only a comparison of the two places.", "clean_core": {"atoms_unlike_the_crystal's_by_common_neighbour_analysis_in_2.84_ang_of_line": {"other": 4}}, "at_the_core": {"ang_from_the_core's_middle": 1.7, "side": "away from the extra half-plane (stretched)", "clean_site's_Voronoi_volume_percent_over_the_crystal's": 4.1, "nearest_atoms": "4 Ta at 2.03–2.51 Å", "host_atoms_that_moved_over_0.3_bonds": 0, "Lowdin_charge_e": 0.2, "moment_added_to_the_cell_muB": 0.0, "atoms": ["He 0.00 0.00 0.00", "Ta 1.37 0.26 1.47", "Ta 1.29 0.24 -1.57", "Ta -2.25 0.24 0.10", "Ta 0.80 -2.37 -0.19", "Ta -0.43 2.53 -0.74", "Ta -1.61 -2.26 -1.24", "Ta -1.62 -2.25 1.58", "Ta -0.41 2.48 2.12", "Ta -1.93 0.21 -2.74", "Ta -1.89 0.22 2.95", "Ta 2.43 2.54 0.32", "Ta 0.75 -2.25 2.65", "Ta 0.75 -2.25 -3.02", "Ta 3.23 -2.02 0.63", "Ta 4.10 0.40 -0.50"]}, "in_the_perfect_crystal": {"nearest_atoms": "4 Ta at 1.99–2.00 Å", "host_atoms_that_moved_over_0.3_bonds": 0, "Lowdin_charge_e": 0.26, "moment_added_to_the_cell_muB": 0.0, "atoms": ["He 0.00 0.00 0.00", "Ta -0.35 -1.90 -0.50", "Ta 1.09 0.64 -1.54", "Ta -1.82 0.64 0.51", "Ta 1.11 0.62 1.54", "Ta -1.68 0.60 -2.39", "Ta -0.32 -1.76 2.40", "Ta -0.34 2.93 -0.48", "Ta 2.37 -1.76 0.49", "Ta -0.33 -1.74 -3.31", "Ta -3.01 -1.74 -1.42", "Ta -3.01 -1.74 1.43", "Ta -1.67 0.59 3.32", "Ta 2.36 -1.74 -2.36", "Ta -0.33 2.92 2.37", "Ta 3.71 0.58 -0.47", "Ta 2.36 2.92 0.47"]}}, "run_times": ["PBEsol relaxation of the host alone in the dipole's cell, with a search for lower electronic states, in our DFT code (414 atoms): 94 s on one H200.", "a search of a defect's sites and shapes, with the learned potential PET-MAD, 2 runs (216 to 414 atoms): 141 to 419 s each on 16 vCPUs (AMD EPYC).", "PBEsol relaxation of the defect in the dipole's cell, with a search for lower electronic states, in our DFT code, 4 runs (415 atoms): 87 to 96 s each on one H100.", "PBEsol single point of the host alone in the dipole's cell, on a finer mesh, in our DFT code (414 atoms): 33 s on one H200.", "PBEsol single point of the defect in the dipole's cell, on a finer mesh, in our DFT code, 2 runs (415 atoms): 32 s each on one H100.", "r²SCAN single point of the defect in the dipole's cell, with a search for lower electronic states, in our DFT code (415 atoms): 129 s on one H100.", "r²SCAN single point of the host alone in the dipole's cell, with a search for lower electronic states, in our DFT code (414 atoms): 128 s on one H100.", "RPBE single point of the defect in the dipole's cell, with a search for lower electronic states, in our DFT code (415 atoms): 71 s on one H100.", "RPBE single point of the host alone in the dipole's cell, with a search for lower electronic states, in our DFT code (414 atoms): 69 s on one H200.", "PBEsol relaxation of the host alone in the perfect supercell, with a search for lower electronic states, in our DFT code (216 atoms): 680 s on 16 vCPUs (AMD EPYC).", "PBEsol relaxation of the defect in the perfect supercell, with a search for lower electronic states, in our DFT code, 2 runs (217 atoms): 30 to 31 s each on one H100.", "PBEsol single point of the host alone in the perfect supercell, on a finer mesh, in our DFT code (216 atoms): 20 s on one H200.", "PBEsol single point of the defect in the perfect supercell, on a finer mesh, in our DFT code (217 atoms): 19 s on one H100.", "r²SCAN single point of the defect in the perfect supercell, with a search for lower electronic states, in our DFT code (217 atoms): 42 s on one H100.", "r²SCAN single point of the host alone in the perfect supercell, with a search for lower electronic states, in our DFT code (216 atoms): 1,587 s on 16 vCPUs (AMD EPYC).", "RPBE single point of the defect in the perfect supercell, with a search for lower electronic states, in our DFT code (217 atoms): 25 s on one H100.", "RPBE single point of the host alone in the perfect supercell, with a search for lower electronic states, in our DFT code (216 atoms): 688 s on 16 vCPUs (AMD EPYC)."]}